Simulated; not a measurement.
{"material": "P2₁/c LaVO₄(010) on Fm-3m CaF₂(111)", "family": "junctions of semiconductors and insulators", "design": {"substrate": "CaF2", "film": "LaVO4", "fit": 1}, "method": "One abrupt interface between two stoichiometric slabs in vacuum, at 0 K, with the film strained to the substrate. Indices are on the axes of each space group's standard setting. Each crystal was relaxed beforehand in r²SCAN+rVV10 in VASP. The learned potential PET-MAD ranked its faces and endings, and with D3 chose the arrangement, and but for magnetic metals and some other magnets set the film's thinning and inner displacements and each slab's far face, which DFT holds as they are. r²SCAN+rVV10 in our DFT code (PAW, 480 eV, dipole correction) relaxed up to 6 Å on each side of the interface, and the same atoms of each slab alone, for up to three pairs of endings. The values are those of the pair with the highest work of separation less the cost of its two cuts, which is the potential's less what the bare slabs gain in DFT. Band edges are those of the unstrained bulk crystals in HSE06, plus any spin–orbit shift from r²SCAN in VASP, lined up by the atoms' potentials in each slab's middle, and followed to the interface along any field there.", "check_against_measurements": {"summary": "The valence offsets were compared with published measurements on 103 pairs, whatever face was measured, and the conduction offsets on 40, many of them derived from measured gaps. They were 0.91 and 0.93 eV off (root mean square). Half of the valence offsets were within 0.38 eV, but 19 missed by over 1 eV, and the worst by 3.9 eV. Sorted afterwards, those with a face that is said to be made neutral by a partly filled plane, or with a warning of a field, did no better than predicting no change, and those with a gap of over 6 eV were about 1.2 eV off. The work and the dipole are unchecked. About a fifth of the library was added after this comparison: most of its magnets, ordered alloys and semimetals, every crystal of over 24 atoms, and those with Pr, Nd or a noble gas.", "properties": {"valence offset": {"bar": "missed, with a mean error in a change of 0.92 eV, against a bar of 0.35 and 1.76 for predicting no change", "least_change_taken_as_resolved": "0.95 eV"}, "conduction offset": {"bar": "missed, with a mean error in a change of 0.70 eV, against a bar of 0.35 and 1.42 for predicting no change", "least_change_taken_as_resolved": "0.95 eV"}}}, "known_limit": "Our DFT code often warns that a k-mesh, which is shifted off Γ, lacks the crystal's symmetry. For 107 bulk crystals with that warning, the HSE06 gaps were within 0.1 eV of VASP's. Its effect on the slabs is untested.", "warnings": ["Nothing tests how far the two crystals would react in time, or whether this interface could be grown. Other faces, endings or oxygen contents can give very different values."], "caution": "Some of these results are doubtful; see the notes after them.", "substrate": {"formula": "CaF2", "space_group": "Fm-3m", "lattice_lengths_A": [5.427, 5.427, 5.427], "face": "(111)", "cells_in_the_ending": 1, "outer_planes_before_relaxing": "F, Ca at 0.8 Å, F at 1.6 Å", "on_the_relaxed_bare_face": "each element's outermost atom lies at a depth of 0.0 Å for F and 0.8 Å for Ca", "hse06_gap_eV": 9.49, "r2scan_rvv10_gap_without_spin_orbit_coupling_eV": 7.94, "spin_orbit_coupling_included": false, "bare_ionisation_energy_eV": 9.65, "bare_electron_affinity_eV": 0.16}, "film": {"formula": "LaVO4", "space_group": "P2_1/c", "lattice_lengths_A": [6.707, 7.258, 8.361], "face": "(010)", "cells_in_the_ending": 1, "outer_planes_before_relaxing": "O, O at 0.8 Å, LaVO at 1.2 Å, O at 1.6 Å (the cut goes through a plane of O₂, and leaves it partly filled, with O)", "on_the_relaxed_bare_face": "each element's outermost atom lies at a depth of 0.0 Å for O, 1.0 Å for V and 1.1 Å for La", "note": "The lattice lengths are the unstrained crystal's, and the bare levels the strained film's.", "hse06_gap_eV": 5.12, "r2scan_rvv10_gap_without_spin_orbit_coupling_eV": 3.9, "spin_orbit_coupling_included": true, "bare_ionisation_energy_eV": 8.26, "bare_electron_affinity_eV": 3.14}, "fit": "2 cells of LaVO₄(010) on 7 of CaF₂(111), with [100] along [1-21], in 89.3 Å² and 246 atoms; the film is strained by +0.1% and −1.9% in the plane and +1.2% along its normal", "values": {"valence_offset_eV": 1.65, "conduction_offset_eV": -2.72, "work_of_separation_J_per_m2": 0.54, "shortest_distance_across_A": 2.36, "interface_dipole_eV": 0.25, "alignment": "straddling (type I), with the lower conduction edge in LaVO₄ and the higher valence edge in LaVO₄"}, "standard_errors": {}, "definitions": {"valence_offset_eV": "The film's valence edge less the substrate's.", "conduction_offset_eV": "The film's conduction edge less the substrate's.", "work_of_separation_J_per_m2": "The energy to part the interface into two relaxed slabs, with the film still strained.", "shortest_distance_across_A": "The shortest distance between an atom of the substrate and one of the film.", "interface_dipole_eV": "How far joining raises the film's levels against the substrate's, from where a common vacuum level puts them."}, "search": ["the learned potential PET-MAD, with D3's dispersion, relaxed 32 placings, and has a work of separation of 0.57 J/m² for this one", "CaF₂ ends, before relaxing and in one cell of its face, in F, Ca at 0.8 Å, F at 1.6 Å", "LaVO₄ ends, before relaxing and in one cell of its face, in O, O at 0.8 Å, LaVO at 1.2 Å, O at 1.6 Å (the cut goes through a plane of O₂, and leaves it partly filled, with O)"], "other_endings": [], "bonding": "shortest distance across 2.36 Å (La–F, the film's atom first); contacts within 1.17 times their covalent radii and 0.7 Å of both atoms' shortest: La–F 2.2 per nm² at 2.36–2.45 Å, O–Ca 3.4 per nm² at 2.38–2.67 Å", "structure": {"cell_A": [[0.0, 6.647, 0.0], [-13.431, -3.323, 0.0], [0.0, 0.0, 50.4]], "symbols": "F Ca F F Ca F F Ca F F Ca F F Ca F F Ca F F Ca F F Ca F F Ca F F Ca F F Ca F F Ca F F Ca F F Ca F F Ca F F Ca F F Ca F F Ca F F Ca F F Ca F F Ca F F Ca F F Ca F F Ca F F Ca F F Ca F F Ca F F Ca F F Ca F F Ca F F Ca F F Ca F F Ca F F Ca F F Ca F F Ca F F Ca F F Ca F F Ca F F Ca F F Ca F F Ca F O O O La V O O V La O O O O O O La V O O V La O O O O O O La V O O V La O O O O O O La V O O V La O O O O O O La V O O V La O O O O O O La V O O V La O O O O O O La V O O V La O O O O O O La V O O V La O O O O O O La V O O V La O O O O O O La V O O V La O O O", "substrate_atoms": 126, "positions_from_the_learned_potential_A": [[-11.51, 0.0, 6.71], [-9.59, 1.11, 7.52], [-11.51, 2.22, 8.31], [-9.59, 1.11, 9.85], [-11.52, 2.21, 10.64], [-11.51, -0.0, 11.43], [-11.51, 2.22, 13.0], [-11.51, -0.0, 13.78], [-9.59, 1.11, 14.56], [-11.51, -0.0, 16.13], [-9.59, 1.11, 16.91], [-11.51, 2.22, 17.7], [-9.62, 1.1, 19.28], [-11.53, 2.23, 20.06], [-11.46, -0.04, 20.9], [-11.6, 2.17, 22.43], [-11.43, -0.02, 23.18], [-9.62, 1.09, 23.93], [-7.67, 0.0, 6.71], [-5.75, 1.11, 7.52], [-7.67, 2.22, 8.31], [-5.76, 1.11, 9.85], [-7.68, 2.21, 10.64], [-7.67, -0.0, 11.43], [-7.67, 2.22, 13.0], [-7.67, 0.0, 13.78], [-5.76, 1.11, 14.56], [-7.67, 0.0, 16.13], [-5.76, 1.11, 16.91], [-7.67, 2.22, 17.7], [-5.74, 1.1, 19.27], [-7.68, 2.21, 20.0], [-7.67, 0.02, 20.82], [-7.67, 2.24, 22.3], [-7.63, 0.13, 23.21], [-5.66, 1.17, 23.91], [-9.59, 3.33, 6.71], [-7.67, 4.43, 7.52], [-9.59, -1.11, 8.31], [-7.67, 4.43, 9.85], [-9.6, -1.11, 10.64], [-9.59, 3.32, 11.43], [-9.59, -1.11, 13.0], [-9.59, 3.32, 13.78], [-7.67, 4.43, 14.56], [-9.59, 3.32, 16.13], [-7.67, 4.43, 16.91], [-9.59, -1.11, 17.7], [-7.69, 4.43, 19.27], [-9.57, -1.12, 20.06], [-9.64, 3.31, 20.85], [-9.38, -1.19, 22.48], [-9.63, 3.24, 23.16], [-7.62, 3.66, 24.42], [-3.83, 0.0, 6.71], [-1.92, 1.11, 7.52], [-3.83, 2.22, 8.31], [-1.92, 1.11, 9.85], [-3.84, 2.21, 10.64], [-3.84, -0.0, 11.43], [-3.84, 2.22, 13.0], [-3.84, 0.0, 13.78], [-1.92, 1.11, 14.56], [-3.84, 0.0, 16.13], [-1.92, 1.11, 16.91], [-3.84, 2.22, 17.7], [-1.91, 1.1, 19.29], [-3.82, 2.22, 20.01], [-3.86, -0.04, 20.86], [-3.84, 2.23, 22.31], [-3.87, -0.04, 23.12], [-2.09, 1.08, 23.86], [-5.75, 3.33, 6.71], [-3.84, 4.43, 7.52], [-5.75, -1.11, 8.31], [-3.84, 4.43, 9.85], [-5.76, -1.11, 10.64], [-5.76, 3.32, 11.43], [-5.76, -1.11, 13.0], [-5.76, 3.32, 13.78], [-3.84, 4.43, 14.56], [-5.76, 3.32, 16.13], [-3.84, 4.43, 16.91], [-5.76, -1.11, 17.7], [-3.82, 4.44, 19.27], [-5.78, -1.11, 20.03], [-5.75, 3.33, 20.78], [-5.9, -1.17, 22.44], [-5.7, 3.27, 23.07], [-3.9, 4.44, 23.93], [-13.43, -3.32, 6.71], [-11.51, -2.22, 7.52], [-13.43, -1.11, 8.31], [-11.51, -2.22, 9.85], [-0.0, 2.21, 10.64], [-13.43, 3.32, 11.43], [-13.43, -1.11, 13.0], [0.0, 0.0, 13.78], [-11.51, -2.22, 14.56], [0.0, 0.0, 16.13], [-11.51, -2.22, 16.91], [-13.43, -1.11, 17.7], [-11.52, -2.2, 19.28], [-0.01, 2.24, 20.07], [-0.01, 0.08, 20.9], [-0.02, 2.38, 22.53], [-0.02, 0.14, 23.23], [-11.41, -2.18, 23.86], [-1.91, 3.33, 6.71], [-13.43, 1.11, 7.52], [-1.91, 5.54, 8.31], [-13.43, 1.11, 9.85], [-1.92, 5.54, 10.64], [-1.92, 3.32, 11.43], [-1.92, 5.54, 13.0], [-1.92, 3.32, 13.78], [-13.43, 1.11, 14.56], [-1.92, 3.32, 16.13], [0.0, 4.43, 16.91], [-1.92, 5.54, 17.7], [-13.42, 1.12, 19.31], [-1.91, 5.53, 20.08], [-1.91, 3.31, 20.86], [-1.87, 5.48, 22.44], [-2.01, 3.31, 23.28], [-0.04, 4.66, 24.34], [-10.41, 1.64, 43.69], [-11.82, -2.53, 43.09], [-8.05, -0.35, 42.4], [-10.56, -0.4, 42.53], [-10.64, 2.98, 42.66], [-9.28, 4.01, 42.43], [-6.15, 1.81, 42.02], [-7.31, 0.73, 41.33], [-7.11, 4.07, 41.26], [-11.24, 2.29, 41.2], [-8.45, 1.85, 40.78], [-10.46, -0.33, 40.13], [-6.76, -0.34, 40.09], [-8.77, 4.16, 39.43], [-6.07, 3.64, 38.97], [-10.16, 1.91, 39.02], [-10.0, -1.46, 38.92], [-11.2, -2.54, 38.45], [-7.91, 1.72, 38.04], [-6.61, 2.72, 37.64], [-6.8, -0.55, 37.58], [-9.39, -0.54, 37.62], [-5.46, 1.55, 37.22], [-10.37, 2.07, 36.52], [-6.92, 3.87, 36.4], [-11.83, -2.27, 35.7], [-7.9, -0.17, 35.31], [-10.49, -0.16, 35.34], [-10.67, 3.22, 35.28], [-9.38, 4.22, 34.88], [-6.02, 1.74, 34.38], [-7.31, 0.72, 33.97], [-7.13, 4.0, 33.91], [-11.26, 2.32, 33.94], [-8.48, 1.88, 33.55], [-10.28, -0.29, 32.85], [-7.0, -0.42, 32.73], [-8.82, 4.05, 32.04], [-6.03, 3.61, 31.64], [-10.16, 1.93, 31.67], [-9.97, -1.44, 31.61], [-11.27, -2.46, 31.27], [-7.84, 1.58, 30.79], [-6.63, 2.67, 30.35], [-6.77, -0.62, 30.27], [-9.44, -0.53, 30.27], [-5.38, 1.66, 29.86], [-10.14, 2.19, 29.19], [-7.1, 3.82, 29.17], [-11.83, -2.34, 28.52], [-7.83, -0.36, 28.09], [-10.48, -0.07, 28.0], [-10.7, 3.21, 27.92], [-9.61, -2.29, 27.19], [-6.04, 1.65, 26.98], [-7.39, 0.64, 26.75], [-7.28, 3.95, 26.72], [-11.47, 2.1, 26.9], [-8.67, 1.72, 26.61], [-7.28, -0.51, 25.5], [-3.7, 3.3, 43.69], [-5.11, -0.87, 43.09], [-1.34, 1.31, 42.4], [-3.84, 1.26, 42.53], [-3.92, 4.65, 42.66], [-2.57, 5.68, 42.43], [-12.87, 0.15, 42.02], [-0.6, 2.39, 41.33], [-0.4, 5.73, 41.26], [-4.52, 3.95, 41.2], [-1.73, 3.51, 40.78], [-3.75, 1.33, 40.13], [-0.04, 1.32, 40.09], [-2.05, 5.82, 39.43], [-12.79, 1.98, 38.97], [-3.44, 3.57, 39.02], [-3.28, 0.2, 38.92], [-4.49, -0.88, 38.45], [-1.2, 3.38, 38.04], [-13.33, 1.06, 37.64], [-0.08, 1.11, 37.58], [-2.67, 1.12, 37.62], [-12.17, -0.11, 37.22], [-3.66, 3.73, 36.52], [-0.2, 5.53, 36.4], [-5.12, -0.61, 35.7], [-1.19, 1.49, 35.31], [-3.78, 1.5, 35.34], [-3.96, 4.88, 35.28], [-2.66, 5.88, 34.88], [-12.74, 0.07, 34.38], [-0.6, 2.38, 33.97], [-0.42, 5.66, 33.91], [-4.54, 3.98, 33.94], [-1.76, 3.54, 33.55], [-3.57, 1.37, 32.85], [-0.29, 1.24, 32.73], [-2.1, 5.71, 32.04], [-12.74, 1.95, 31.64], [-3.44, 3.6, 31.67], [-3.26, 0.22, 31.61], [-4.54, -0.82, 31.27], [-1.14, 3.24, 30.81], [-13.36, 1.01, 30.35], [-0.09, 1.04, 30.24], [-2.73, 1.12, 30.26], [-12.13, -0.02, 29.84], [-3.38, 3.81, 29.09], [-0.41, 5.44, 29.14], [-5.06, -0.61, 28.48], [-1.2, 1.4, 28.05], [-3.79, 1.6, 27.95], [-3.96, 4.9, 27.87], [-2.82, 5.95, 27.12], [-12.67, -0.22, 26.87], [-0.54, 2.02, 26.59], [-0.49, 5.25, 26.63], [-4.74, 3.86, 26.81], [-1.75, 3.06, 26.01], [-0.13, 0.69, 25.61]], "relaxed_positions_A": [[-11.51, 0.0, 6.71], [-9.59, 1.11, 7.52], [-11.51, 2.22, 8.31], [-9.59, 1.11, 9.85], [-11.52, 2.21, 10.64], [-11.51, -0.0, 11.43], [-11.51, 2.22, 13.0], [-11.51, 0.0, 13.78], [-9.59, 1.11, 14.56], [-11.51, 0.0, 16.13], [-9.59, 1.11, 16.91], [-11.51, 2.22, 17.7], [-9.62, 1.1, 19.26], [-11.53, 2.23, 20.06], [-11.46, -0.04, 20.89], [-11.6, 2.18, 22.41], [-11.46, -0.0, 23.18], [-9.62, 1.09, 23.88], [-7.67, 0.0, 6.71], [-5.75, 1.11, 7.52], [-7.67, 2.22, 8.31], [-5.76, 1.11, 9.85], [-7.68, 2.21, 10.64], [-7.67, -0.0, 11.43], [-7.67, 2.22, 13.0], [-7.67, 0.0, 13.78], [-5.76, 1.11, 14.56], [-7.67, 0.0, 16.13], [-5.76, 1.11, 16.91], [-7.67, 2.22, 17.7], [-5.74, 1.1, 19.25], [-7.68, 2.21, 20.01], [-7.67, 0.02, 20.79], [-7.67, 2.23, 22.29], [-7.63, 0.13, 23.2], [-5.67, 1.17, 23.86], [-9.59, 3.33, 6.71], [-7.67, 4.43, 7.52], [-9.59, -1.11, 8.31], [-7.67, 4.43, 9.85], [-9.6, -1.11, 10.64], [-9.59, 3.32, 11.43], [-9.59, -1.11, 13.0], [-9.59, 3.32, 13.78], [-7.67, 4.43, 14.56], [-9.59, 3.32, 16.13], [-7.67, 4.43, 16.91], [-9.59, -1.11, 17.7], [-7.69, 4.43, 19.26], [-9.57, -1.12, 20.07], [-9.63, 3.31, 20.84], [-9.37, -1.19, 22.46], [-9.62, 3.25, 23.17], [-7.61, 3.68, 24.38], [-3.83, 0.0, 6.71], [-1.92, 1.11, 7.52], [-3.83, 2.22, 8.31], [-1.92, 1.11, 9.85], [-3.84, 2.21, 10.64], [-3.84, -0.0, 11.43], [-3.84, 2.22, 13.0], [-3.84, 0.0, 13.78], [-1.92, 1.11, 14.56], [-3.84, 0.0, 16.13], [-1.92, 1.11, 16.91], [-3.84, 2.22, 17.7], [-1.91, 1.09, 19.27], [-3.82, 2.22, 20.02], [-3.86, -0.04, 20.84], [-3.84, 2.24, 22.3], [-3.87, -0.04, 23.11], [-2.08, 1.08, 23.8], [-5.75, 3.33, 6.71], [-3.84, 4.43, 7.52], [-5.75, -1.11, 8.31], [-3.84, 4.43, 9.85], [-5.76, -1.11, 10.64], [-5.76, 3.32, 11.43], [-5.76, -1.11, 13.0], [-5.76, 3.32, 13.78], [-3.84, 4.43, 14.56], [-5.76, 3.32, 16.13], [-3.84, 4.43, 16.91], [-5.76, -1.11, 17.7], [-3.83, 4.44, 19.26], [-5.78, -1.11, 20.03], [-5.75, 3.33, 20.76], [-5.9, -1.17, 22.41], [-5.7, 3.28, 23.07], [-3.9, 4.45, 23.89], [-13.43, -3.32, 6.71], [-11.51, -2.22, 7.52], [-13.43, -1.11, 8.31], [-11.51, -2.22, 9.85], [-0.0, 2.21, 10.64], [-13.43, 3.32, 11.43], [-13.43, -1.11, 13.0], [0.0, 0.0, 13.78], [-11.51, -2.22, 14.56], [0.0, 0.0, 16.13], [-11.51, -2.22, 16.91], [-13.43, -1.11, 17.7], [-11.52, -2.21, 19.27], [-0.01, 2.24, 20.07], [-0.0, 0.07, 20.87], [-0.02, 2.38, 22.5], [-0.01, 0.14, 23.22], [-11.41, -2.16, 23.84], [-1.91, 3.33, 6.71], [-13.43, 1.11, 7.52], [-1.91, 5.54, 8.31], [-13.43, 1.11, 9.85], [-1.92, 5.54, 10.64], [-1.92, 3.32, 11.43], [-1.92, 5.54, 13.0], [-1.92, 3.32, 13.78], [-13.43, 1.11, 14.56], [-1.92, 3.32, 16.13], [0.0, 4.43, 16.91], [-1.92, 5.54, 17.7], [-13.41, 1.12, 19.29], [-1.91, 5.53, 20.08], [-1.91, 3.32, 20.83], [-1.86, 5.48, 22.41], [-2.0, 3.31, 23.29], [-0.02, 4.65, 24.29], [-10.42, 1.63, 43.67], [-11.83, -2.54, 43.07], [-8.06, -0.36, 42.38], [-10.57, -0.41, 42.51], [-10.65, 2.97, 42.64], [-9.29, 4.0, 42.41], [-6.16, 1.8, 42.0], [-7.32, 0.72, 41.31], [-7.12, 4.06, 41.24], [-11.25, 2.28, 41.18], [-8.46, 1.84, 40.76], [-10.47, -0.34, 40.11], [-6.77, -0.35, 40.07], [-8.78, 4.15, 39.41], [-6.08, 3.63, 38.95], [-10.17, 1.9, 38.99], [-10.01, -1.47, 38.9], [-11.21, -2.55, 38.43], [-7.92, 1.71, 38.02], [-6.62, 2.71, 37.62], [-6.81, -0.56, 37.56], [-9.39, -0.55, 37.59], [-5.47, 1.54, 37.2], [-10.38, 2.06, 36.5], [-6.93, 3.86, 36.38], [-11.84, -2.28, 35.68], [-7.91, -0.18, 35.29], [-10.5, -0.17, 35.32], [-10.68, 3.21, 35.26], [-9.39, 4.21, 34.86], [-6.03, 1.73, 34.36], [-7.32, 0.71, 33.95], [-7.14, 3.99, 33.89], [-11.27, 2.31, 33.92], [-8.49, 1.87, 33.53], [-10.29, -0.3, 32.83], [-7.01, -0.43, 32.71], [-8.83, 4.04, 32.02], [-6.04, 3.6, 31.62], [-10.17, 1.93, 31.65], [-9.98, -1.45, 31.59], [-11.28, -2.47, 31.23], [-7.84, 1.57, 30.78], [-6.64, 2.67, 30.33], [-6.78, -0.62, 30.26], [-9.45, -0.54, 30.25], [-5.38, 1.66, 29.84], [-10.13, 2.19, 29.14], [-7.12, 3.81, 29.14], [-11.83, -2.36, 28.47], [-7.83, -0.34, 28.05], [-10.46, -0.07, 27.99], [-10.69, 3.21, 27.87], [-9.61, -2.27, 27.15], [-6.03, 1.66, 26.94], [-7.39, 0.65, 26.71], [-7.28, 3.96, 26.71], [-11.46, 2.09, 26.85], [-8.66, 1.74, 26.55], [-7.26, -0.51, 25.46], [-3.7, 3.29, 43.67], [-5.12, -0.88, 43.07], [-1.35, 1.3, 42.38], [-3.85, 1.25, 42.51], [-3.93, 4.64, 42.64], [-2.58, 5.67, 42.41], [-12.88, 0.14, 42.0], [-0.61, 2.38, 41.31], [-0.41, 5.72, 41.24], [-4.53, 3.94, 41.18], [-1.74, 3.5, 40.76], [-3.76, 1.32, 40.11], [-0.05, 1.31, 40.07], [-2.06, 5.81, 39.41], [-12.79, 1.97, 38.95], [-3.45, 3.56, 38.99], [-3.29, 0.19, 38.9], [-4.5, -0.89, 38.43], [-1.2, 3.37, 38.02], [-13.34, 1.05, 37.62], [-0.09, 1.1, 37.56], [-2.68, 1.11, 37.59], [-12.18, -0.12, 37.2], [-3.66, 3.72, 36.5], [-0.21, 5.52, 36.38], [-5.13, -0.62, 35.68], [-1.2, 1.48, 35.29], [-3.79, 1.49, 35.32], [-3.97, 4.87, 35.26], [-2.67, 5.87, 34.86], [-12.75, 0.06, 34.36], [-0.61, 2.38, 33.95], [-0.43, 5.65, 33.89], [-4.55, 3.98, 33.92], [-1.77, 3.53, 33.53], [-3.58, 1.36, 32.83], [-0.3, 1.23, 32.71], [-2.11, 5.7, 32.02], [-12.75, 1.94, 31.62], [-3.45, 3.59, 31.65], [-3.27, 0.21, 31.59], [-4.55, -0.83, 31.23], [-1.14, 3.23, 30.79], [-13.37, 1.0, 30.33], [-0.1, 1.03, 30.23], [-2.73, 1.11, 30.24], [-12.13, -0.02, 29.81], [-3.38, 3.81, 29.04], [-0.42, 5.43, 29.11], [-5.06, -0.62, 28.44], [-1.2, 1.42, 28.01], [-3.78, 1.59, 27.95], [-3.96, 4.9, 27.83], [-2.8, 5.94, 27.09], [-12.67, -0.23, 26.84], [-0.54, 2.03, 26.55], [-0.48, 5.25, 26.63], [-4.74, 3.87, 26.75], [-1.74, 3.07, 25.94], [-0.14, 0.69, 25.57]], "largest_force_eV_per_A": 0.071}, "notes_on_the_results": {"warnings": ["LaVO₄'s bare levels, and so the dipole, are those of its partly filled plane, and may be far from a real surface's. So may the line-up, where the crystals hardly bond."]}, "run_times": ["structure search with the learned potential PET-MAD and D3 (246 atoms): 654 s on 16 vCPUs (AMD EPYC).", "r²SCAN+rVV10 potentials and edges of a bulk crystal in our DFT code, 2 runs (3 to 24 atoms): 9 to 20 s each on 16 vCPUs (AMD EPYC, Intel Xeon).", "HSE06 band edges of a bulk crystal in our DFT code (3 atoms): 5 s on 16 vCPUs (Intel Xeon).", "HSE06 band edges of a bulk crystal in our DFT code (24 atoms): 9 s on 60 vCPUs (AMD EPYC).", "r²SCAN+rVV10 relaxation of a slab in our DFT code, 3 runs (120 to 246 atoms): 199 to 2,618 s each on 16 vCPUs (AMD EPYC, Intel Xeon).", "r²SCAN+rVV10 single point of a slab in our DFT code, 3 runs (120 to 246 atoms): 79 to 417 s each on 16 vCPUs (AMD EPYC, Intel Xeon)."]}